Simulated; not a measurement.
{"property": "structure and energy of a dislocation's core", "host": "ZnS", "host_structure": "zinc-blende", "dislocation": "Frank partial of interstitial type", "burgers_vector": "1/3⟨111⟩, 3.11 Å long", "line": "⟨110⟩", "fault_plane": "{111}", "form": "a bonding that a classical potential proposed", "series": "The Frank partial of interstitial type by host and by form, and the dislocations of ZnS.", "cell": "A periodic cell of 312 atoms, 7.6 Å long along the line, has two straight dislocations of opposite sign, joined by a ribbon of extrinsic stacking fault. Each lies 19 Å from the nearest other, and the cell was strained to cancel its mean stress, except along the line. The two cores are chemically unlike, and can carry opposite charges, which shifts each one's electrostatic potential.", "method": "Plane-wave PAW DFT, at 0 K, with no vibrations or spin–orbit coupling. Every run has a cutoff of 330 eV (the middle of its fade, and below the program's default for many elements) and Gaussian smearing of 0.01 eV. r²SCAN relaxed the structures, at its own lattice. The values in HSE06 and a dielectric-dependent r²SCAN hybrid (18.4% exact exchange, which is 1/ε∞ in r²SCAN) are single points on those. Each supercell's energy follows the DFT code's search for lower electronic states, magnetic ones included. Forces are under 0.005 eV/Å on a 1×1×2 k-mesh that is shifted by a quarter step. The final energies and bands are on Γ-centred meshes, of 1×1×6 in r²SCAN, and 1×1×4 in HSE06 and the dielectric-dependent r²SCAN hybrid.", "search": "Classical potentials, fitted to other crystals of this sort or to this one, relaxed 7854 starts from elasticity, some after heating. DFT relaxed 3 of their low or well-known forms. The learned potential PET-MAD then relaxed 160 random leaps from the lowest, and DFT relaxed 1 of its other forms. Only neutral, stoichiometric cells of this period were tried.", "definition": "Energies are for each Å of one dislocation, as the mean of the two. The excess is over the same atoms in the perfect crystal, and depends on this cell. The core's energy is that less the array's anisotropic elastic energy and the fault's, such that a lone dipole of width d along x has 2 E_core + 2 K ln(d/b) + γd. So it depends on the choice of b as the core's radius. The excess volume is the cell's over the crystal's for the same atoms, at the crystal's length along the line.", "known_errors": "This kind of calculation missed its check against measurements. Only 4 of 11 HSE06 level depths were within a factor of 1.5 (median error 61%), and those of partials in CdTe, ZnSe and GaN, which charge each other in these cells, were 680–850% too deep. r²SCAN matched 9 of 11 imaged forms, no better than guessing, missing AlN's edge and GaN's mixed core. Two spacings in CdTe were 1% and 11% too wide. Energies and bond lengths are unchecked. For the lowest forms of 12 partials and Lomer dislocations, a cell with 1.8 times the atoms changed the core's energy by 0.005 eV/Å (2%) on average, and the array's HSE06 gap by 0.05 eV (5%). Split and metallic cores can change several times as much. In 19 random cases, twice as many leaps from another seed found a lower form twice, by up to 0.015 eV/Å (4%), and once missed the first search's, by 0.07 eV/Å (12%). In 58 tests of r²SCAN, PBEsol and RPBE on small cells, these settings gave forces within 0.5% of those at 600 eV with the default cores.", "excess_energy_eV_per_ang": {"r²SCAN": 1.055, "HSE06": 1.041, "dielectric-dependent r²SCAN hybrid": 1.088}, "agreement": "They span 0.047 eV/Å, or 4% of their mean size.", "in_r²SCAN": {"core_energy_eV_per_ang": 0.907, "elastic_energy_eV_per_ang": 0.141, "prefactor_K_eV_per_ang": 0.26, "fault_energy_mJ_per_m2": 12, "excess_volume_ang3_per_ang": 0.8, "crystal": {"lattice_ang": {"a": 5.39}, "stiffness_GPa": {"C11": 107, "C12": 64, "C44": 50}}}, "forms": {"starts_that_gave_no_form_of_their_own": {"5/7 ring, with every atom fourfold": "It became like the form: a bonding that a classical potential proposed."}}, "Kohn_Sham_levels": {"about": "In eV above the perfect crystal's valence edge, as the potential at the atoms farthest from the cores places it, and at the mesh's k-points. They include the shifts from the array's strain and its fault. Where has_gap is false, bands overlap or are partly filled. bands has up to four filled and four empty ones that reach into the gap (in a magnetic cell each is one spin's), each as its lowest and highest level, its filling, and at its end nearest mid-gap its shares within 2.3 bonds of the Zn core and the S core (where an even spread gives 0.11).", "r²SCAN": {"crystal's_gap": 2.71, "highest_filled_level": 0.75, "lowest_empty_level": 2.48, "has_gap": true}, "HSE06": {"crystal's_gap": 3.38, "highest_filled_level": 1.0, "lowest_empty_level": 3.14, "has_gap": true, "bands": [[0.2, 0.38, 1.0, 0.89, 0.0], [0.41, 0.52, 1.0, 0.0, 0.95], [0.5, 0.53, 1.0, 0.0, 0.95], [0.81, 1.0, 1.0, 0.95, 0.0], [3.14, 4.08, 0.0, 0.5, 0.05]]}, "dielectric-dependent r²SCAN hybrid": {"crystal's_gap": 3.95, "highest_filled_level": 0.98, "lowest_empty_level": 3.68, "has_gap": true}}, "structure_in_r²SCAN": {"about": "z is along the line, and y normal to {111}. The atoms nearest to a core are given as element, x, y and z in Å from its middle, and Löwdin charge in e (less the cell's mean). Atoms count as bonded within 1.2 times the crystal's bond, and like ones that share no unlike neighbour within 1.22 times their covalent radii's sum and 1.4 bonds (1.5 if both lack a neighbour). A core is named after the element of most of its oddly bonded atoms.", "cell_ang": [[19.83, -20.16, 0.17], [20.0, 20.16, 0.16], [0.0, 0.0, 7.62]], "Zn core": {"period_ang": 7.62, "in_7.62_ang_of_line": {"rings_of_3_4_5_or_7_atoms": {"5": 3, "7": 5}, "atoms_without_their_four_usual_neighbours": {"Zn bonded to 2 S and 1 Zn": 2, "Zn bonded to 2 S and 2 Zn": 2}}, "shortest_and_longest_bonds_ang": {"Zn–S": [2.27, 2.48], "Zn–Zn": [2.38, 2.53]}, "least_and_greatest_bond_angle_deg": [72, 154], "least_and_greatest_Voronoi_volume_percent_over_the_crystal's": [-8.8, 8.5], "electron's_potential_energy_around_it_over_the_far_atoms'_eV": 0.01, "atoms": ["Zn 0.52 -0.56 7.60 0.69", "Zn 0.46 -0.70 4.32 0.81", "Zn 1.16 1.07 6.00 0.78", "Zn 1.19 1.11 2.94 0.75", "S -1.17 -1.28 1.62 -1.21", "S -1.44 -1.47 5.41 -1.22", "Zn -2.32 -0.29 7.38 1.17", "Zn -2.33 -0.27 3.52 1.17", "S 2.16 -2.25 3.91 -1.24", "S 2.18 -2.23 0.06 -1.25", "S -2.25 2.19 7.49 -1.18", "S -2.24 2.21 3.68 -1.18", "S 0.93 3.17 1.91 -1.21", "S 3.27 0.62 1.94 -1.24", "S 0.95 3.31 5.67 -1.22", "S 3.44 0.64 5.72 -1.26", "Zn -0.29 3.58 7.60 1.20", "Zn 3.30 -1.66 1.99 1.21", "Zn -0.32 3.71 3.77 1.19", "Zn 3.37 -1.65 5.79 1.20", "Zn -1.24 -3.73 1.71 1.19", "Zn -1.30 -3.87 5.52 1.20"]}, "S core": {"period_ang": 3.81, "in_7.62_ang_of_line": {"rings_of_3_4_5_or_7_atoms": {"5": 2, "7": 6}, "atoms_without_their_four_usual_neighbours": {"S bonded to 1 S and 2 Zn": 4}}, "shortest_and_longest_bonds_ang": {"Zn–S": [2.27, 2.45], "S–S": [2.07, 2.07]}, "least_and_greatest_bond_angle_deg": [88, 128], "least_and_greatest_Voronoi_volume_percent_over_the_crystal's": [-9.9, 9.3], "electron's_potential_energy_around_it_over_the_far_atoms'_eV": 0.02, "atoms": ["S 0.10 0.58 6.77 -0.61", "S 0.10 0.58 2.95 -0.61", "S -0.61 -0.97 5.60 -0.62", "S -0.62 -0.97 1.79 -0.62", "Zn 2.15 1.14 5.87 1.19", "Zn 2.15 1.14 2.06 1.19", "Zn -1.69 2.03 7.29 1.20", "Zn -1.69 2.03 3.48 1.20", "Zn -2.88 -0.67 5.65 1.21", "Zn -2.88 -0.67 1.84 1.21", "S 3.17 0.12 4.04 -1.17", "S 3.17 0.12 0.23 -1.17", "Zn -0.29 -3.20 6.08 1.19", "Zn -0.29 -3.20 2.27 1.19", "S -2.90 1.58 5.41 -1.22", "S -2.90 1.58 1.60 -1.22", "S 0.95 -3.67 0.31 -1.19", "S 0.95 -3.67 4.12 -1.19", "Zn 3.00 -2.33 0.23 1.19", "Zn 3.00 -2.33 4.04 1.19", "S 2.00 3.55 5.77 -1.19", "S 2.00 3.55 1.96 -1.19", "S -3.83 -1.48 7.56 -1.21", "S -3.83 -1.48 3.75 -1.21"]}}, "run_times": ["r²SCAN relaxations of a clean dipole's atoms and cell, in the DFT code, 4 runs (312 atoms): 971 to 1,321 s each on 16 vCPUs (AMD EPYC).", "r²SCAN single point of a clean dipole, with a search for lower electronic states, in the DFT code (312 atoms): 26 s on one H200.", "HSE06 single point of a clean dipole, with a search for lower electronic states, in the DFT code (312 atoms): 53 s on one H200.", "dielectric-dependent r²SCAN hybrid single point of a clean dipole, with a search for lower electronic states, in the DFT code (312 atoms): 69 s on one H200.", "r²SCAN relaxations of the stacking fault alone, in the DFT code (14 atoms): 65 s on 8 vCPUs (AMD EPYC).", "a search for other forms of the cores, with the learned potential PET-MAD (312 atoms): 565 s on 16 vCPUs (AMD EPYC).", "r²SCAN single point of the perfect supercell, with a search for lower electronic states, in the DFT code (288 atoms): 19 s on one H100.", "HSE06 single point of the perfect supercell, with a search for lower electronic states, in the DFT code (288 atoms): 36 s on one H200.", "dielectric-dependent r²SCAN hybrid single point of the perfect supercell, with a search for lower electronic states, in the DFT code (288 atoms): 47 s on one H200."]}